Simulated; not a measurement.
{"series": "Selective deposition: each precursor on a layer of Hhfac [hexafluoroacetylacetone (enol)] on bare Mo(110)", "what_changes": "the precursor", "about": "These values are gathered from the members' own records, and the series may have further members that aren't given here. A pair of members is compared in the methods that have both. The methods disagree on it if two put it in opposite orders, each by more than any stated margin, and it's otherwise too close to tell if one is within that margin. Signs are counted likewise. A percentage is null where the mean size is within the margin. Agreement between methods doesn't show that they're right.", "quantities": [{"quantity": "the whole precursor's adsorption energy on the full layer, in eV", "methods_and_checks": ["Plane-wave PAW DFT on slabs in the DFT code. Learned potentials proposed the structures, r²SCAN+rVV10 converged them, and any other method is a single point on those. Energies have no zero-point terms. Each member has the fastest of its searched reactions, by transition-state theory at 250 °C and 10 Pa, so the sort can change along the series. A product can fall back until its by-product leaves, or until a further step uses it up, which is assumed to take a second. An H atom that splits off an arriving molecule on a metal is assumed not to return. The layer is one packing in a small periodic cell, on an ideal slab, and a missing molecule repeats in every cell. A real layer has a range of gaps, and boundaries and dirt, and can spread aside to make room. A co-reactant can also change it, as by hydrolysing a silane's remaining ligands. So these numbers don't say whether a real film grows. No barrier in a layer has been checked against a measurement. Forty cases on layers were searched again, from another seed and with twice the effort. In r²SCAN+rVV10, 76 bound states moved by 0.06 eV on average (5% of the binding), and three were lower by 0.2 to 0.9 eV. 126 reactions' tops moved by 0.15 eV (13% of their mean distance from the gas's level): 12 were lower by 0.2 to 1.3 eV, and 14 higher by 0.2 to 1.0. So the fastest rate at 250 °C moved over a hundredfold on 17 of 75 faces. Both searches share their potentials and their rules for sites, and can miss the same path. These are calculated steps on ideal slabs, and no forecast of whether or where a film grows, even where the methods agree. A rule that we built on such steps called 22 of 50 published cases of selective deposition rightly (44%), where always saying “no selectivity” gets 25."], "members": [{"member": "Mo(CO)₆ [hexacarbonylmolybdenum]", "r²SCAN+rVV10": -0.49, "rev-vdW-DF2": -0.31, "optB88-vdW": -0.55}, {"member": "MoCl₅ [molybdenum pentachloride]", "r²SCAN+rVV10": -0.62, "rev-vdW-DF2": -0.42, "optB88-vdW": -0.62}, {"member": "MoO₂Cl₂ [dichlorodioxomolybdenum]", "note": "It binds more strongly beyond a barrier to its entry.", "r²SCAN+rVV10": -0.43, "rev-vdW-DF2": -0.29, "optB88-vdW": -0.45}], "agreement": {"margin": 0.1, "all methods": {"on_each_member's_sign": {"agree": 3, "disagree": 0}, "on_each_pair's_order": {"agree": 1, "disagree": 0, "too_close_to_tell": 2}}, "rev-vdW-DF2 against r²SCAN+rVV10": {"on_each_member's_sign": {"agree": 3, "disagree": 0}, "on_each_pair's_order": {"agree": 2, "disagree": 0, "too_close_to_tell": 1}, "mean_difference": 0.173, "mean_absolute_difference_as_percent_of_the_mean_size": 33.8, "mean_absolute_difference_in_changes_between_members_as_percent_of_their_mean_size": 31.6}, "optB88-vdW against r²SCAN+rVV10": {"on_each_member's_sign": {"agree": 3, "disagree": 0}, "on_each_pair's_order": {"agree": 1, "disagree": 0, "too_close_to_tell": 2}, "mean_difference": -0.0267, "mean_absolute_difference_as_percent_of_the_mean_size": 5.2, "mean_absolute_difference_in_changes_between_members_as_percent_of_their_mean_size": 31.6}}}, {"quantity": "the energy of the fastest reaction's top on the full layer, from the reactants, in eV", "methods_and_checks": ["Plane-wave PAW DFT on slabs in the DFT code. Learned potentials proposed the structures, r²SCAN+rVV10 converged them, and any other method is a single point on those. Energies have no zero-point terms. Each member has the fastest of its searched reactions, by transition-state theory at 250 °C and 10 Pa, so the sort can change along the series. A product can fall back until its by-product leaves, or until a further step uses it up, which is assumed to take a second. An H atom that splits off an arriving molecule on a metal is assumed not to return. The layer is one packing in a small periodic cell, on an ideal slab, and a missing molecule repeats in every cell. A real layer has a range of gaps, and boundaries and dirt, and can spread aside to make room. A co-reactant can also change it, as by hydrolysing a silane's remaining ligands. So these numbers don't say whether a real film grows. No barrier in a layer has been checked against a measurement. Forty cases on layers were searched again, from another seed and with twice the effort. In r²SCAN+rVV10, 76 bound states moved by 0.06 eV on average (5% of the binding), and three were lower by 0.2 to 0.9 eV. 126 reactions' tops moved by 0.15 eV (13% of their mean distance from the gas's level): 12 were lower by 0.2 to 1.3 eV, and 14 higher by 0.2 to 1.0. So the fastest rate at 250 °C moved over a hundredfold on 17 of 75 faces. Both searches share their potentials and their rules for sites, and can miss the same path. These are calculated steps on ideal slabs, and no forecast of whether or where a film grows, even where the methods agree. A rule that we built on such steps called 22 of 50 published cases of selective deposition rightly (44%), where always saying “no selectivity” gets 25."], "members": [{"member": "Mo(CO)₆ [hexacarbonylmolybdenum]", "note": "[C₅HF₆O₂]* + Mo(CO)₆ → [C₅HF₆O₂]Mo(CO)₅* + CO, where the inhibitor's group is in square brackets.", "r²SCAN+rVV10": 3.03, "rev-vdW-DF2": 3.17, "optB88-vdW": 2.82}, {"member": "MoCl₅ [molybdenum pentachloride]", "note": "MoCl₅ → MoCl₄* + Cl*. Its top is a constrained structure, and no saddle.", "r²SCAN+rVV10": 0.05, "rev-vdW-DF2": 0.55, "optB88-vdW": 0.41}, {"member": "MoO₂Cl₂ [dichlorodioxomolybdenum]", "note": "MoO₂Cl₂ → MoOCl₂* + O*. Its top is a constrained structure, and no saddle. Somewhere on its path inhibitors have moved across the face, with no barrier calculated for that. Somewhere on its path other bonds changed too, or an inhibitor was pushed up.", "r²SCAN+rVV10": 0.52, "rev-vdW-DF2": 0.92, "optB88-vdW": 0.68}], "agreement": {"margin": 0.1, "all methods": {"on_each_member's_sign": {"agree": 2, "disagree": 0, "too_close_to_tell": 1}, "on_each_pair's_order": {"agree": 3, "disagree": 0}}, "rev-vdW-DF2 against r²SCAN+rVV10": {"on_each_member's_sign": {"agree": 2, "disagree": 0, "too_close_to_tell": 1}, "on_each_pair's_order": {"agree": 3, "disagree": 0}, "mean_difference": 0.347, "mean_absolute_difference_as_percent_of_the_mean_size": 28.9, "mean_absolute_difference_in_changes_between_members_as_percent_of_their_mean_size": 12.1}, "optB88-vdW against r²SCAN+rVV10": {"on_each_member's_sign": {"agree": 2, "disagree": 0, "too_close_to_tell": 1}, "on_each_pair's_order": {"agree": 3, "disagree": 0}, "mean_difference": 0.103, "mean_absolute_difference_as_percent_of_the_mean_size": 20.3, "mean_absolute_difference_in_changes_between_members_as_percent_of_their_mean_size": 19.1}}}, {"quantity": "the whole precursor's adsorption energy on the layer with one molecule missing, in eV", "methods_and_checks": ["Plane-wave PAW DFT on slabs in the DFT code. Learned potentials proposed the structures, r²SCAN+rVV10 converged them, and any other method is a single point on those. Energies have no zero-point terms. Each member has the fastest of its searched reactions, by transition-state theory at 250 °C and 10 Pa, so the sort can change along the series. A product can fall back until its by-product leaves, or until a further step uses it up, which is assumed to take a second. An H atom that splits off an arriving molecule on a metal is assumed not to return. The layer is one packing in a small periodic cell, on an ideal slab, and a missing molecule repeats in every cell. A real layer has a range of gaps, and boundaries and dirt, and can spread aside to make room. A co-reactant can also change it, as by hydrolysing a silane's remaining ligands. So these numbers don't say whether a real film grows. No barrier in a layer has been checked against a measurement. Forty cases on layers were searched again, from another seed and with twice the effort. In r²SCAN+rVV10, 76 bound states moved by 0.06 eV on average (5% of the binding), and three were lower by 0.2 to 0.9 eV. 126 reactions' tops moved by 0.15 eV (13% of their mean distance from the gas's level): 12 were lower by 0.2 to 1.3 eV, and 14 higher by 0.2 to 1.0. So the fastest rate at 250 °C moved over a hundredfold on 17 of 75 faces. Both searches share their potentials and their rules for sites, and can miss the same path. These are calculated steps on ideal slabs, and no forecast of whether or where a film grows, even where the methods agree. A rule that we built on such steps called 22 of 50 published cases of selective deposition rightly (44%), where always saying “no selectivity” gets 25."], "members": [{"member": "Mo(CO)₆ [hexacarbonylmolybdenum]", "r²SCAN+rVV10": -1.04, "rev-vdW-DF2": -0.75, "optB88-vdW": -1.02}, {"member": "MoCl₅ [molybdenum pentachloride]", "note": "No sound bound state of the whole precursor was found, but a pose reacted as DFT relaxed it."}, {"member": "MoO₂Cl₂ [dichlorodioxomolybdenum]", "r²SCAN+rVV10": -3.99, "rev-vdW-DF2": -3.32, "optB88-vdW": -3.37}], "agreement": {"margin": 0.1, "all methods": {"on_each_member's_sign": {"agree": 2, "disagree": 0}, "on_each_pair's_order": {"agree": 1, "disagree": 0}}, "rev-vdW-DF2 against r²SCAN+rVV10": {"on_each_member's_sign": {"agree": 2, "disagree": 0}, "on_each_pair's_order": {"agree": 1, "disagree": 0}, "mean_difference": 0.48, "mean_absolute_difference_as_percent_of_the_mean_size": 19.1, "mean_absolute_difference_in_changes_between_members_as_percent_of_their_mean_size": 12.9}, "optB88-vdW against r²SCAN+rVV10": {"on_each_member's_sign": {"agree": 2, "disagree": 0}, "on_each_pair's_order": {"agree": 1, "disagree": 0}, "mean_difference": 0.32, "mean_absolute_difference_as_percent_of_the_mean_size": 12.7, "mean_absolute_difference_in_changes_between_members_as_percent_of_their_mean_size": 20.3}}}]}